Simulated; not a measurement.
{"series": "Selective deposition: MoO₂Cl₂ [dichlorodioxomolybdenum] on a layer of each inhibitor on bare C54-TiSi₂(001)", "what_changes": "the inhibitor", "about": "These values are gathered from the members' own records, and the series may have further members that aren't given here. A pair of members is compared in the methods that have both. The methods disagree on it if two put it in opposite orders, each by more than any stated margin, and it's otherwise too close to tell if one is within that margin. Signs are counted likewise. A percentage is null where the mean size is within the margin. Agreement between methods doesn't show that they're right.", "quantities": [{"quantity": "the whole precursor's adsorption energy on the full layer, in eV", "methods_and_checks": ["Plane-wave PAW DFT on slabs in the DFT code. Learned potentials proposed the structures, r²SCAN+rVV10 converged them, and any other method is a single point on those. Energies have no zero-point terms. Each member has the fastest of its searched reactions, by transition-state theory at 250 °C and 10 Pa, so the sort can change along the series. A product can fall back until its by-product leaves, or until a further step uses it up, which is assumed to take a second. An H atom that splits off an arriving molecule on a metal is assumed not to return. The layer is one packing in a small periodic cell, on an ideal slab, and a missing molecule repeats in every cell. A real layer has a range of gaps, and boundaries and dirt, and can spread aside to make room. A co-reactant can also change it, as by hydrolysing a silane's remaining ligands. So these numbers don't say whether a real film grows. No barrier in a layer has been checked against a measurement. Forty cases on layers were searched again, from another seed and with twice the effort. In r²SCAN+rVV10, 76 bound states moved by 0.06 eV on average (5% of the binding), and three were lower by 0.2 to 0.9 eV. 126 reactions' tops moved by 0.15 eV (13% of their mean distance from the gas's level): 12 were lower by 0.2 to 1.3 eV, and 14 higher by 0.2 to 1.0. So the fastest rate at 250 °C moved over a hundredfold on 17 of 75 faces. Both searches share their potentials and their rules for sites, and can miss the same path. These are calculated steps on ideal slabs, and no forecast of whether or where a film grows, even where the methods agree. A rule that we built on such steps called 22 of 50 published cases of selective deposition rightly (44%), where always saying “no selectivity” gets 25."], "members": [{"member": "AcOH [acetic acid]", "r²SCAN+rVV10": -2.15, "rev-vdW-DF2": -1.85, "optB88-vdW": -1.97}, {"member": "EtOH [ethanol]", "note": "It binds more strongly beyond a barrier to its entry.", "r²SCAN+rVV10": -0.56, "rev-vdW-DF2": -0.54, "optB88-vdW": -0.68}, {"member": "Hacac [acetylacetone (enol)]", "note": "It's held by a transfer of charge, with no bond, and so this depends on its coverage.", "r²SCAN+rVV10": -0.95, "rev-vdW-DF2": -0.77, "optB88-vdW": -0.99}, {"member": "Si(nPr)(OMe)₃ [trimethoxy(propyl)silane]", "r²SCAN+rVV10": -4.86, "rev-vdW-DF2": -4.36, "optB88-vdW": -4.5}, {"member": "SiMe₂(NMe₂)₂ [bis(dimethylamino)dimethylsilane]", "r²SCAN+rVV10": -4.98, "rev-vdW-DF2": -4.49, "optB88-vdW": -4.63}, {"member": "SiMe₃(NMe₂) [(dimethylamino)trimethylsilane]", "r²SCAN+rVV10": -5.39, "rev-vdW-DF2": -4.95, "optB88-vdW": -5.09}, {"member": "aniline", "note": "It binds more strongly beyond a barrier to its entry.", "r²SCAN+rVV10": -0.37, "rev-vdW-DF2": -0.33, "optB88-vdW": -0.46}, {"member": "butanal", "r²SCAN+rVV10": -2.07, "rev-vdW-DF2": -1.82, "optB88-vdW": -1.98}, {"member": "hexyne [3-hexyne]", "r²SCAN+rVV10": -3.19, "rev-vdW-DF2": -2.79, "optB88-vdW": -2.95}, {"member": "pyridine", "note": "It binds more strongly beyond a barrier to its entry. It's held by a transfer of charge, with no bond, and so this depends on its coverage.", "r²SCAN+rVV10": -1.35, "rev-vdW-DF2": -1.08, "optB88-vdW": -1.35}]}, {"quantity": "the energy of the fastest reaction's top on the full layer, from the reactants, in eV", "methods_and_checks": ["Plane-wave PAW DFT on slabs in the DFT code. Learned potentials proposed the structures, r²SCAN+rVV10 converged them, and any other method is a single point on those. Energies have no zero-point terms. Each member has the fastest of its searched reactions, by transition-state theory at 250 °C and 10 Pa, so the sort can change along the series. A product can fall back until its by-product leaves, or until a further step uses it up, which is assumed to take a second. An H atom that splits off an arriving molecule on a metal is assumed not to return. The layer is one packing in a small periodic cell, on an ideal slab, and a missing molecule repeats in every cell. A real layer has a range of gaps, and boundaries and dirt, and can spread aside to make room. A co-reactant can also change it, as by hydrolysing a silane's remaining ligands. So these numbers don't say whether a real film grows. No barrier in a layer has been checked against a measurement. Forty cases on layers were searched again, from another seed and with twice the effort. In r²SCAN+rVV10, 76 bound states moved by 0.06 eV on average (5% of the binding), and three were lower by 0.2 to 0.9 eV. 126 reactions' tops moved by 0.15 eV (13% of their mean distance from the gas's level): 12 were lower by 0.2 to 1.3 eV, and 14 higher by 0.2 to 1.0. So the fastest rate at 250 °C moved over a hundredfold on 17 of 75 faces. Both searches share their potentials and their rules for sites, and can miss the same path. These are calculated steps on ideal slabs, and no forecast of whether or where a film grows, even where the methods agree. A rule that we built on such steps called 22 of 50 published cases of selective deposition rightly (44%), where always saying “no selectivity” gets 25."], "members": [{"member": "AcOH [acetic acid]", "note": "No further reaction was searched, since in the learned potential the precursor reacts freely with the face itself. The products of scission of its Mo–Cl bond didn't keep their bonds as DFT relaxed them."}, {"member": "BuPO₃H₂ [butylphosphonic acid]", "note": "MoO₂Cl₂ → MoOCl₂* + O*. Its top is a constrained structure, and no saddle. Somewhere on its path other bonds changed too, or an inhibitor was pushed up.", "r²SCAN+rVV10": -0.24, "rev-vdW-DF2": 0.02, "optB88-vdW": -0.25}, {"member": "EtOH [ethanol]", "note": "MoO₂Cl₂ → MoO₂Cl* + Cl*. Its top is a constrained structure, and no saddle.", "r²SCAN+rVV10": -0.26, "rev-vdW-DF2": -0.11, "optB88-vdW": -0.32}, {"member": "Hacac [acetylacetone (enol)]", "note": "MoO₂Cl₂ → MoO₂Cl* + Cl*. Its top is a constrained structure, and no saddle. Somewhere on its path inhibitors have moved across the face, with no barrier calculated for that. Somewhere on its path other bonds changed too, or an inhibitor was pushed up.", "r²SCAN+rVV10": -0.9, "rev-vdW-DF2": -0.64, "optB88-vdW": -0.87}, {"member": "Si(nPr)(OMe)₃ [trimethoxy(propyl)silane]", "note": "No further reaction was searched, since in the learned potential the precursor reacts freely with the face itself. The products of scission of its Mo–Cl bond didn't keep their bonds as DFT relaxed them."}, {"member": "SiMe₂(NMe₂)₂ [bis(dimethylamino)dimethylsilane]", "note": "MoO₂Cl₂ → MoO₂Cl* + Cl*. It's taken to have no barrier, which DFT didn't test."}, {"member": "SiMe₃(NMe₂) [(dimethylamino)trimethylsilane]", "note": "MoO₂Cl₂ → MoO₂Cl* + Cl*, where the product has changes beyond this equation (1 O parted from the Mo). Its top is a constrained structure, and no saddle. Somewhere on its path other bonds changed too, or an inhibitor was pushed up.", "r²SCAN+rVV10": -4.73, "rev-vdW-DF2": -4.44, "optB88-vdW": -4.67}, {"member": "aniline", "note": "MoO₂Cl₂ → MoO₂Cl* + Cl*. Its top is a constrained structure, and no saddle. Somewhere on its path other bonds changed too, or an inhibitor was pushed up.", "r²SCAN+rVV10": 0.3, "rev-vdW-DF2": 0.58, "optB88-vdW": 0.33}, {"member": "butanal", "note": "MoO₂Cl₂ → MoOCl₂* + O*. It's taken to have no barrier, which DFT didn't test. Somewhere on its path inhibitors have moved across the face, with no barrier calculated for that. Somewhere on its path other bonds changed too, or an inhibitor was pushed up."}, {"member": "hexyne [3-hexyne]", "note": "MoO₂Cl₂ → MoOCl₂* + O*. Its top is a constrained structure, and no saddle. The single point of the reaction's top lies 0.14 eV below the run that made its structure, so the two are probably in different electronic states.", "r²SCAN+rVV10": -2.31, "rev-vdW-DF2": -1.85, "optB88-vdW": -2.03}, {"member": "pyridine", "note": "MoO₂Cl₂ → MoO₂Cl₂*, between the inhibitors. Its top is a constrained structure, and no saddle.", "r²SCAN+rVV10": -1.14, "rev-vdW-DF2": -0.84, "optB88-vdW": -1.07}]}, {"quantity": "the whole precursor's adsorption energy on the layer with one molecule missing, in eV", "methods_and_checks": ["Plane-wave PAW DFT on slabs in the DFT code. Learned potentials proposed the structures, r²SCAN+rVV10 converged them, and any other method is a single point on those. Energies have no zero-point terms. Each member has the fastest of its searched reactions, by transition-state theory at 250 °C and 10 Pa, so the sort can change along the series. A product can fall back until its by-product leaves, or until a further step uses it up, which is assumed to take a second. An H atom that splits off an arriving molecule on a metal is assumed not to return. The layer is one packing in a small periodic cell, on an ideal slab, and a missing molecule repeats in every cell. A real layer has a range of gaps, and boundaries and dirt, and can spread aside to make room. A co-reactant can also change it, as by hydrolysing a silane's remaining ligands. So these numbers don't say whether a real film grows. No barrier in a layer has been checked against a measurement. Forty cases on layers were searched again, from another seed and with twice the effort. In r²SCAN+rVV10, 76 bound states moved by 0.06 eV on average (5% of the binding), and three were lower by 0.2 to 0.9 eV. 126 reactions' tops moved by 0.15 eV (13% of their mean distance from the gas's level): 12 were lower by 0.2 to 1.3 eV, and 14 higher by 0.2 to 1.0. So the fastest rate at 250 °C moved over a hundredfold on 17 of 75 faces. Both searches share their potentials and their rules for sites, and can miss the same path. These are calculated steps on ideal slabs, and no forecast of whether or where a film grows, even where the methods agree. A rule that we built on such steps called 22 of 50 published cases of selective deposition rightly (44%), where always saying “no selectivity” gets 25."], "members": [{"member": "AcOH [acetic acid]", "r²SCAN+rVV10": -3.13, "rev-vdW-DF2": -2.82, "optB88-vdW": -2.96}, {"member": "BuPO₃H₂ [butylphosphonic acid]", "r²SCAN+rVV10": -1.57, "rev-vdW-DF2": -1.33, "optB88-vdW": -1.57}, {"member": "EtOH [ethanol]", "r²SCAN+rVV10": -1.93, "rev-vdW-DF2": -1.58, "optB88-vdW": -1.87}, {"member": "Hacac [acetylacetone (enol)]", "r²SCAN+rVV10": -4.23, "rev-vdW-DF2": -3.98, "optB88-vdW": -4.12}, {"member": "Si(nPr)(OMe)₃ [trimethoxy(propyl)silane]", "r²SCAN+rVV10": -5.08, "rev-vdW-DF2": -4.62, "optB88-vdW": -4.73}, {"member": "SiMe₂(NMe₂)₂ [bis(dimethylamino)dimethylsilane]", "r²SCAN+rVV10": -5.18, "rev-vdW-DF2": -4.73, "optB88-vdW": -4.86}, {"member": "SiMe₃(NMe₂) [(dimethylamino)trimethylsilane]", "r²SCAN+rVV10": -5.78, "rev-vdW-DF2": -5.4, "optB88-vdW": -5.48}, {"member": "aniline", "r²SCAN+rVV10": -2.6, "rev-vdW-DF2": -2.29, "optB88-vdW": -2.45}, {"member": "butanal", "r²SCAN+rVV10": -3.37, "rev-vdW-DF2": -2.98, "optB88-vdW": -3.14}, {"member": "hexyne [3-hexyne]", "r²SCAN+rVV10": -4.72, "rev-vdW-DF2": -4.39, "optB88-vdW": -4.5}, {"member": "pyridine", "r²SCAN+rVV10": -1.79, "rev-vdW-DF2": -1.55, "optB88-vdW": -1.8}]}, {"quantity": "the energy of the fastest reaction's top on the layer with one molecule missing, from the reactants, in eV", "methods_and_checks": ["Plane-wave PAW DFT on slabs in the DFT code. Learned potentials proposed the structures, r²SCAN+rVV10 converged them, and any other method is a single point on those. Energies have no zero-point terms. Each member has the fastest of its searched reactions, by transition-state theory at 250 °C and 10 Pa, so the sort can change along the series. A product can fall back until its by-product leaves, or until a further step uses it up, which is assumed to take a second. An H atom that splits off an arriving molecule on a metal is assumed not to return. The layer is one packing in a small periodic cell, on an ideal slab, and a missing molecule repeats in every cell. A real layer has a range of gaps, and boundaries and dirt, and can spread aside to make room. A co-reactant can also change it, as by hydrolysing a silane's remaining ligands. So these numbers don't say whether a real film grows. No barrier in a layer has been checked against a measurement. Forty cases on layers were searched again, from another seed and with twice the effort. In r²SCAN+rVV10, 76 bound states moved by 0.06 eV on average (5% of the binding), and three were lower by 0.2 to 0.9 eV. 126 reactions' tops moved by 0.15 eV (13% of their mean distance from the gas's level): 12 were lower by 0.2 to 1.3 eV, and 14 higher by 0.2 to 1.0. So the fastest rate at 250 °C moved over a hundredfold on 17 of 75 faces. Both searches share their potentials and their rules for sites, and can miss the same path. These are calculated steps on ideal slabs, and no forecast of whether or where a film grows, even where the methods agree. A rule that we built on such steps called 22 of 50 published cases of selective deposition rightly (44%), where always saying “no selectivity” gets 25."], "members": [{"member": "AcOH [acetic acid]", "note": "MoO₂Cl₂ → its products* (Mo–Cl parted). It's taken to have no barrier, which DFT didn't test."}, {"member": "BuPO₃H₂ [butylphosphonic acid]", "note": "MoO₂Cl₂ → MoO₂Cl* + Cl*. No top was located. Somewhere on its path other bonds changed too, or an inhibitor was pushed up."}, {"member": "EtOH [ethanol]", "note": "MoO₂Cl₂ → MoO₂Cl* + Cl*. Somewhere on its path inhibitors have moved across the face, with no barrier calculated for that. Somewhere on its path other bonds changed too, or an inhibitor was pushed up.", "r²SCAN+rVV10": -1.25, "rev-vdW-DF2": -0.96, "optB88-vdW": -1.1}, {"member": "Hacac [acetylacetone (enol)]", "note": "No further reaction was searched, since in the learned potential the precursor reacts freely with the face itself. The products of scission of its Mo–Cl bond didn't keep their bonds as DFT relaxed them."}, {"member": "Si(nPr)(OMe)₃ [trimethoxy(propyl)silane]", "note": "MoO₂Cl₂ → MoO₂Cl* + Cl*, where the product has changes beyond this equation (1 more Cl parted from the Mo). It's taken to have no barrier, which DFT didn't test. Somewhere on its path inhibitors have moved across the face, with no barrier calculated for that. Somewhere on its path other bonds changed too, or an inhibitor was pushed up."}, {"member": "SiMe₂(NMe₂)₂ [bis(dimethylamino)dimethylsilane]", "note": "MoO₂Cl₂ → MoO₂Cl* + Cl*, where the product has changes beyond this equation (1 more Cl parted from the Mo). It's taken to have no barrier, which DFT didn't test. Somewhere on its path other bonds changed too, or an inhibitor was pushed up."}, {"member": "SiMe₃(NMe₂) [(dimethylamino)trimethylsilane]", "note": "MoO₂Cl₂ → MoO₂Cl* + Cl*, where the product has changes beyond this equation (1 more Cl parted from the Mo). It's taken to have no barrier, which DFT didn't test. Somewhere on its path other bonds changed too, or an inhibitor was pushed up."}, {"member": "aniline", "note": "No further reaction was searched, since in the learned potential the precursor reacts freely with the face itself. The products of scission of its Mo–Cl bond didn't keep their bonds as DFT relaxed them."}, {"member": "butanal", "note": "MoO₂Cl₂ → MoO₂Cl* + Cl*. Somewhere on its path inhibitors have moved across the face, with no barrier calculated for that. Somewhere on its path other bonds changed too, or an inhibitor was pushed up.", "r²SCAN+rVV10": -2.42, "rev-vdW-DF2": -2.15, "optB88-vdW": -2.3}, {"member": "hexyne [3-hexyne]", "note": "MoO₂Cl₂ → MoO₂Cl* + Cl*.", "r²SCAN+rVV10": -3.36, "rev-vdW-DF2": -3.18, "optB88-vdW": -3.27}, {"member": "pyridine", "note": "MoO₂Cl₂ → MoO₂Cl* + Cl*. No top was located. Somewhere on its path other bonds changed too, or an inhibitor was pushed up."}]}]}